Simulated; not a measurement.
{"series": "Single impacts of F at 25 eV on a monolayer of MoS₂, along the normal", "what_changes": "the aim", "about": "These values are gathered from the members' own records, and the series may have further members that aren't given here. A pair of members is compared in the methods that have both. The methods disagree on it if two put it in opposite orders, each by more than any stated margin, and it's otherwise too close to tell if one is within that margin. Signs are counted likewise. A percentage is null where the mean size is within the margin. Agreement between methods doesn't show that they're right.", "quantities": [{"quantity": "the share of its energy that the projectile takes away, in %", "methods_and_checks": ["Each value is from one trajectory of a neutral atom into a slab at rest, by Born–Oppenheimer dynamics in VASP in the functional that is named. It hasn't been checked against measurements. The periodic cells are small, which can change what leaves and the damage. Such cells were tested against much larger ones with Ar, on a learned potential. Where either cell lost an atom off its top, both lost as many in about 70%. The counts of broken bonds differed by 28% of their mean. Bonds are judged by distance."], "members": [{"member": "a point 0.1 Å from the highest Mo atom", "note": "In r²SCAN: The F is reflected, and keeps 6.64 eV (26.6% of its energy). Nothing else leaves within 688 fs. No bond is left broken or new.", "r²SCAN": 26.6}, {"member": "point 1 of an evenly scattered sequence", "note": "In r²SCAN: The F goes right through the slab, and keeps 14.40 eV (57.6% of its energy). Nothing else leaves within 290 fs. No bond is left broken or new.", "r²SCAN": 57.6}]}, {"quantity": "the greatest kinetic energy of any of the slab's atoms, in eV", "methods_and_checks": ["Each value is from one trajectory of a neutral atom into a slab at rest, by Born–Oppenheimer dynamics in VASP in the functional that is named. It hasn't been checked against measurements."], "members": [{"member": "a point 0.1 Å from the highest Mo atom", "r²SCAN": 8.87}, {"member": "point 1 of an evenly scattered sequence", "r²SCAN": 1.78}]}, {"quantity": "the potential energy at the step with the greatest force on the projectile, in eV", "methods_and_checks": ["Single points in VASP on structures from one r²SCAN trajectory for each member, counted from the slab at rest and the projectile far away. All the methods share those structures, and what an impact leaves is partly chance, so their agreement doesn't make a jump between members a trend. No such energy has been checked against a measurement."], "members": [{"member": "a point 0.1 Å from the highest Mo atom", "r²SCAN": 19.57, "r²SCAN+rVV10": 19.46, "PBEsol": 18.33, "RPBE": 20.02}, {"member": "point 1 of an evenly scattered sequence", "r²SCAN": 5.25, "r²SCAN+rVV10": 5.12, "PBEsol": 4.43, "RPBE": 5.92}], "agreement": {"margin": 0.2, "all methods": {"on_each_member's_sign": {"agree": 2, "disagree": 0}, "on_each_pair's_order": {"agree": 1, "disagree": 0}}, "r²SCAN+rVV10 against r²SCAN": {"on_each_member's_sign": {"agree": 2, "disagree": 0}, "on_each_pair's_order": {"agree": 1, "disagree": 0}, "mean_difference": -0.12, "mean_absolute_difference_as_percent_of_the_mean_size": 1.0, "mean_absolute_difference_in_changes_between_members_as_percent_of_their_mean_size": 0.1}, "PBEsol against r²SCAN": {"on_each_member's_sign": {"agree": 2, "disagree": 0}, "on_each_pair's_order": {"agree": 1, "disagree": 0}, "mean_difference": -1.03, "mean_absolute_difference_as_percent_of_the_mean_size": 8.3, "mean_absolute_difference_in_changes_between_members_as_percent_of_their_mean_size": 2.9}, "RPBE against r²SCAN": {"on_each_member's_sign": {"agree": 2, "disagree": 0}, "on_each_pair's_order": {"agree": 1, "disagree": 0}, "mean_difference": 0.56, "mean_absolute_difference_as_percent_of_the_mean_size": 4.5, "mean_absolute_difference_in_changes_between_members_as_percent_of_their_mean_size": 1.5}}}]}